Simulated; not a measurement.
{"material": "R-3m Ti₅Al₂C₃(0001) on I-42d AgAlS₂(110)", "family": "metals on semiconductors and insulators", "design": {"substrate": "AgAlS2", "film": "Ti5Al2C3", "fit": 1}, "method": "One abrupt interface between two stoichiometric slabs in vacuum, at 0 K, with the film strained to the substrate. Indices are on the axes of each space group's standard setting. Each crystal was relaxed beforehand in r²SCAN+rVV10 in VASP. The learned potential PET-MAD ranked its faces and endings, and with D3 chose the arrangement, and but for magnetic metals and some other magnets set the film's thinning and inner displacements and each slab's far face, which DFT holds as they are. r²SCAN+rVV10 in our DFT code (PAW, 480 eV, dipole correction) relaxed up to 6 Å on each side of the interface, and the same atoms of each slab alone, for up to three pairs of endings. The values are those of the pair with the highest work of separation less the cost of its two cuts, which is the potential's less what the bare slabs gain in DFT. Band edges are those of the unstrained bulk crystals in HSE06, plus any spin–orbit shift from r²SCAN in VASP, lined up by the atoms' potentials in each slab's middle, and followed to the interface along any field there.", "check_against_measurements": {"summary": "The barriers were compared with published measurements on 249 pairs, whatever face was measured and with a pair's two barriers related by its measured gap, and were 0.45 eV off for electrons and 0.53 for holes (root mean square), with the largest misses on wide gaps. Their differences between two substrates under one metal beat predicting none, though for electrons only narrowly without the gaps of over 5 eV, but those between two metals on one substrate didn't: they were 0.44 eV off against 0.38, though 70% of those measured at 0.2 eV or more had the right sign. The works were compared with those of 62 pairs, mostly from liquid drops on ceramics or glass and then raised by 28% (the median by which the solid metals' calculated surface energies exceed their liquids' measured surface tensions), and were 0.76 J/m² too high on average, most of all on nitrides, SiC and diamond, and their differences were worse than predicting none (1.04 against 0.54 J/m²). The dipole is unchecked. Where two metals' barriers were calculated to differ by 0.65 eV or more, the measured difference was typically a third of that, so a ranking of metals is the calculation's, and may not hold in real contacts. The 25 electron barriers that were calculated at 0.6 eV or less, with 1.5 eV or more for holes, were 0.5 eV too low on average. About a fifth of the library was added after this comparison: most of its magnets, ordered alloys and semimetals, every crystal of over 24 atoms, and those with Pr, Nd or a noble gas. Eleven electron barriers with those metals, seven of them Cr's, were then 0.77 eV off, or 0.43 without Cr on BN, which was 2.2 eV too low. Three more were stopped unfinished.", "properties": {"electron barrier": {"bar": "missed, with an error in a change of substrate of 0.63 eV, against a bar of 0.40 and 1.31 for predicting no change", "least_change_taken_as_resolved": "0.65 eV"}, "hole barrier": {"bar": "missed, with an error in a change of substrate of 0.80 eV, against a bar of 0.40 and 1.71 for predicting no change", "least_change_taken_as_resolved": "0.8 eV"}}, "failed": {"a barrier's change between two metals on one substrate": "an error of 0.44 eV, against a bar of 0.40 and 0.38 for predicting no change", "work of separation": "an error in a change of 1.04 J/m², against a bar of 0.45 and 0.54 for predicting no change"}}, "known_limit": "Against measurements of liquid metals on crystals with a gap, this method's works of separation did worse than predicting no change. They are those of ideal, clean faces, and can be many times the measured ones, above all on diamond, SiC and nitrides. Our DFT code often warns that a k-mesh, which is shifted off Γ, lacks the crystal's symmetry. For 107 bulk crystals with that warning, the HSE06 gaps were within 0.1 eV of VASP's. Its effect on the slabs is untested.", "warnings": ["Nothing tests how far the two crystals would react in time, or whether this interface could be grown. Other faces, endings or oxygen contents can give very different values."], "caution": "Some of these results are doubtful; see the notes after them.", "substrate": {"formula": "AgAlS2", "space_group": "I-42d", "lattice_lengths_A": [5.707, 5.707, 10.278], "face": "(110)", "cells_in_the_ending": 1, "outer_planes_before_relaxing": "AgAlS, S at 0.4 Å, AgAlS at 2.1 Å, S at 2.4 Å", "on_the_relaxed_bare_face": "each element's outermost atom lies at a depth of 0.0 Å for S, 1.0 Å for Ag and 1.0 Å for Al", "hse06_gap_eV": 3.19, "r2scan_rvv10_gap_without_spin_orbit_coupling_eV": 2.51, "spin_orbit_coupling_included": true, "bare_ionisation_energy_eV": 6.93, "bare_electron_affinity_eV": 3.74}, "film": {"formula": "Ti5Al2C3", "space_group": "R-3m", "lattice_lengths_A": [3.061, 3.061, 48.44], "face": "(0001)", "cells_in_the_ending": 1, "outer_planes_before_relaxing": "Ti, C at 1.1 Å, Ti at 2.4 Å", "on_the_relaxed_bare_face": "each element's outermost atom lies at a depth of 0.0 Å for Ti, 1.1 Å for C and 7.1 Å for Al", "note": "The lattice lengths are the unstrained crystal's, and the bare levels the strained film's.", "bare_work_function_eV": 4.86}, "fit": "16 cells of Ti₅Al₂C₃(0001) on 3 of AgAlS₂(110), with [01-10] along [001], in 124.4 Å² and 268 atoms; the film is strained by −1.1% and −3.1% in the plane and +1.2% along its normal", "values": {"electron_barrier_eV": 0.8, "hole_barrier_eV": 2.39, "work_of_separation_J_per_m2": 2.84, "shortest_distance_across_A": 2.39, "interface_dipole_eV": 0.33}, "standard_errors": {}, "definitions": {"electron_barrier_eV": "The substrate's conduction edge less the Fermi level.", "hole_barrier_eV": "The Fermi level less the substrate's valence edge.", "work_of_separation_J_per_m2": "The energy to part the interface into two relaxed slabs, with the film still strained.", "shortest_distance_across_A": "The shortest distance between an atom of the substrate and one of the film.", "interface_dipole_eV": "How far joining raises the film's levels against the substrate's, from where a common vacuum level puts them."}, "search": ["the learned potential PET-MAD, with D3's dispersion, relaxed 48 placings of 3 pairs of endings, and has a work of separation of 3.14 J/m² for this one", "AgAlS₂ ends, before relaxing and in one cell of its face, in AgAlS, S at 0.4 Å, AgAlS at 2.1 Å, S at 2.4 Å", "Ti₅Al₂C₃ ends, before relaxing and in one cell of its face, in Ti, C at 1.1 Å, Ti at 2.4 Å"], "other_endings": [], "bonding": "shortest distance across 2.39 Å (Ti–S, the film's atom first); contacts within 1.17 times their covalent radii and 0.7 Å of both atoms' shortest: Ti–S 14.5 per nm² at 2.39–2.79 Å, Ti–Al 6.4 per nm² at 2.66–3.02 Å, Ti–Ag 7.2 per nm² at 2.68–3.01 Å", "structure": {"cell_A": [[-8.083, 6.348, 0.0], [-3.437, -12.696, 0.0], [0.0, 0.0, 46.08]], "symbols": "S Ag Al S S Ag Al S S Ag Al S S Ag Al S S Ag Al S S Ag Al S S Ag Al S S Ag Al S S Ag Al S S Ag Al S S Ag Al S S Ag Al S S Ag Al S S Ag Al S S Ag Al S S Ag Al S S Ag Al S S Ag Al S S Ag Al S S Ag Al S S Ag Al S S Ag Al S S Ag Al S S Ag Al S S Ag Al S S Ag Al S S Ag Al S Al Ti C Ti Al Ti C Ti C Ti Al Ti C Ti Al Ti C Ti C Ti Al Ti C Ti Al Ti C Ti C Ti Al Ti C Ti Al Ti C Ti C Ti Al Ti C Ti Al Ti C Ti C Ti Al Ti C Ti Al Ti C Ti C Ti Al Ti C Ti Al Ti C Ti C Ti Al Ti C Ti Al Ti C Ti C Ti Al Ti C Ti Al Ti C Ti C Ti Al Ti C Ti Al Ti C Ti C Ti Al Ti C Ti Al Ti C Ti C Ti Al Ti C Ti Al Ti C Ti C Ti Al Ti C Ti Al Ti C Ti C Ti Al Ti C Ti Al Ti C Ti C Ti Al Ti C Ti Al Ti C Ti C Ti Al Ti C Ti Al Ti C Ti C Ti", "substrate_atoms": 108, "positions_from_the_learned_potential_A": [[-8.43, 3.83, 6.67], [-4.73, -6.71, 7.66], [-2.02, -3.35, 7.72], [-2.53, -5.47, 7.34], [-3.46, -2.31, 9.06], [-6.01, -3.07, 8.97], [-3.26, -0.05, 9.2], [-7.68, 0.72, 9.45], [-2.83, -5.72, 11.05], [-2.48, -3.21, 11.25], [-4.98, -6.35, 11.24], [-8.19, 4.1, 11.37], [-7.43, 0.93, 13.07], [-3.27, -0.0, 13.25], [-7.31, 3.17, 13.25], [-3.61, -2.52, 13.43], [-8.43, 3.83, 15.09], [-4.99, -6.35, 15.27], [-2.49, -3.17, 15.27], [-2.62, -5.41, 15.44], [-3.39, -2.24, 17.11], [-5.76, -3.17, 17.28], [-3.27, -0.0, 17.28], [-7.65, 0.65, 17.46], [-2.83, -5.68, 19.11], [-2.37, -3.21, 19.16], [-4.97, -6.34, 19.26], [-8.2, 4.11, 19.64], [-7.3, 0.82, 21.12], [-9.66, 0.01, 21.14], [-5.59, -3.12, 21.36], [-3.51, -2.38, 21.27], [-8.39, 2.8, 23.51], [-5.24, -5.95, 23.23], [-2.81, -2.96, 23.28], [-2.21, -6.23, 23.63], [-5.33, -8.87, 6.67], [-6.28, -0.36, 7.66], [-7.0, -9.7, 7.72], [-4.08, 0.88, 7.34], [-8.45, -8.65, 9.06], [-7.55, 3.28, 8.97], [-8.24, -6.4, 9.2], [-1.15, 0.72, 9.45], [-4.38, 0.62, 11.05], [-4.03, 3.14, 11.25], [-6.53, 0.0, 11.24], [-5.1, -8.6, 11.37], [-4.34, -11.76, 13.07], [-8.25, -6.35, 13.25], [-4.21, -9.52, 13.25], [-5.16, 3.83, 13.43], [-5.33, -8.87, 15.09], [-6.53, 0.0, 15.27], [-4.04, 3.17, 15.27], [-4.17, 0.93, 15.44], [-8.38, -8.59, 17.11], [-7.31, 3.17, 17.28], [-8.25, -6.35, 17.28], [-1.12, 0.65, 17.46], [-4.27, 0.64, 19.2], [-4.14, 3.18, 19.39], [-6.42, 0.01, 19.23], [-5.18, -8.55, 19.59], [-4.33, -11.58, 21.11], [-3.33, 0.7, 21.91], [-7.3, 3.05, 21.42], [-5.27, 3.94, 21.61], [-4.36, -8.73, 23.54], [-5.77, 0.29, 23.15], [-4.43, 2.6, 23.26], [-1.83, -0.81, 23.73], [-6.88, -2.52, 6.67], [-7.83, 5.99, 7.66], [-8.55, -3.35, 7.72], [-9.06, -5.47, 7.34], [-10.0, -2.31, 9.06], [-4.46, -9.42, 8.97], [-9.79, -0.05, 9.2], [-6.13, -5.62, 9.45], [-9.36, -5.72, 11.05], [-9.01, -3.21, 11.25], [-11.51, -6.35, 11.24], [-6.65, -2.25, 11.37], [-5.89, -5.41, 13.07], [-9.8, -0.0, 13.25], [-5.76, -3.17, 13.25], [-10.15, -2.52, 13.43], [-6.88, -2.52, 15.09], [0.0, 0.0, 15.27], [-9.03, -3.17, 15.27], [-9.15, -5.41, 15.44], [-9.93, -2.24, 17.11], [-4.21, -9.52, 17.28], [-1.72, -6.35, 17.28], [-6.11, -5.69, 17.46], [-9.4, -5.73, 19.12], [-8.67, -3.34, 18.93], [-0.04, 0.01, 19.32], [-6.56, -2.21, 19.55], [-5.94, -5.31, 21.0], [-8.35, -6.26, 21.3], [-3.94, -9.36, 21.28], [-9.85, -2.56, 21.15], [-6.34, -2.73, 23.53], [-11.08, -5.36, 23.25], [-9.7, -2.37, 23.35], [-8.32, -5.55, 23.7], [-6.93, 3.26, 39.41], [-8.53, 2.6, 37.15], [-8.27, 4.31, 35.98], [-6.92, 3.25, 34.82], [-8.52, 2.59, 32.55], [-6.92, 3.25, 30.26], [-8.27, 4.31, 29.17], [-8.53, 2.59, 27.84], [-6.92, 3.26, 26.53], [-8.31, 4.35, 25.42], [-8.01, 6.04, 39.41], [-1.53, -0.97, 37.15], [-1.27, 0.74, 35.98], [-8.0, 6.03, 34.82], [-1.53, -0.98, 32.55], [-8.0, 6.03, 30.26], [-1.27, 0.74, 29.17], [-1.53, -0.98, 27.89], [-8.02, 6.03, 26.6], [-1.27, 0.7, 25.52], [-2.88, 0.09, 39.41], [-4.49, -0.58, 37.15], [-4.23, 1.14, 35.98], [-2.88, 0.08, 34.82], [-4.48, -0.59, 32.55], [-2.88, 0.08, 30.26], [-4.23, 1.14, 29.17], [-4.51, -0.58, 27.87], [-2.89, 0.1, 26.61], [-4.26, 1.13, 25.45], [-3.97, 2.87, 39.41], [-5.57, 2.2, 37.15], [-5.31, 3.92, 35.98], [-3.96, 2.86, 34.82], [-5.57, 2.19, 32.55], [-3.96, 2.85, 30.26], [-5.31, 3.92, 29.17], [-5.59, 2.19, 27.86], [-3.99, 2.85, 26.61], [-5.28, 3.91, 25.53], [-8.49, -7.05, 39.41], [-6.66, 4.98, 37.15], [-9.83, -6.0, 35.98], [-8.49, -7.06, 34.82], [-6.66, 4.97, 32.55], [-8.49, -7.06, 30.26], [-9.83, -6.0, 29.16], [-6.67, 4.97, 27.87], [-8.47, -7.05, 26.59], [-9.81, -5.97, 25.53], [-9.58, -4.28, 39.41], [-3.1, -11.29, 37.15], [-2.84, -9.57, 35.98], [-9.57, -4.29, 34.82], [-3.09, -11.3, 32.55], [-9.57, -4.29, 30.26], [-2.84, -9.57, 29.16], [-3.1, -11.28, 27.87], [-9.57, -4.27, 26.54], [-2.91, -9.62, 25.47], [-2.58, -7.85, 39.41], [-4.19, -8.51, 37.15], [-3.92, -6.8, 35.98], [-2.57, -7.86, 34.82], [-4.18, -8.52, 32.55], [-2.57, -7.86, 30.26], [-3.92, -6.79, 29.15], [-4.19, -8.51, 27.85], [-2.59, -7.87, 26.54], [-3.92, -6.82, 25.38], [-4.45, -10.23, 39.41], [-2.62, 1.8, 37.15], [-5.79, -9.18, 35.98], [-4.44, -10.24, 34.82], [-2.61, 1.8, 32.55], [-4.44, -10.24, 30.26], [-5.79, -9.17, 29.17], [-2.63, 1.81, 27.87], [-4.49, -10.23, 26.56], [-5.83, -9.18, 25.44], [-5.54, -7.45, 39.41], [-7.14, -8.12, 37.15], [-6.88, -6.4, 35.98], [-5.53, -7.46, 34.82], [-7.14, -8.12, 32.55], [-5.53, -7.46, 30.26], [-6.87, -6.39, 29.16], [-7.13, -8.11, 27.87], [-5.53, -7.48, 26.53], [-6.89, -6.37, 25.47], [-6.62, -4.67, 39.41], [-8.23, -5.34, 37.15], [-7.96, -3.62, 35.98], [-6.62, -4.68, 34.82], [-8.22, -5.35, 32.55], [-6.62, -4.68, 30.26], [-7.96, -3.62, 29.15], [-8.21, -5.32, 27.86], [-6.61, -4.66, 26.48], [-7.98, -3.61, 25.31], [-7.71, -1.9, 39.41], [-9.31, -2.56, 37.15], [-9.05, -0.84, 35.98], [-7.7, -1.9, 34.82], [-9.31, -2.57, 32.55], [-7.7, -1.91, 30.26], [-9.05, -0.84, 29.15], [-9.31, -2.57, 27.84], [-7.7, -1.92, 26.52], [-9.1, -0.85, 25.49], [-8.8, 0.88, 39.41], [-2.32, -6.13, 37.15], [-2.05, -4.42, 35.98], [-8.79, 0.87, 34.82], [-2.31, -6.14, 32.55], [-8.79, 0.87, 30.26], [-2.05, -4.42, 29.15], [-2.32, -6.13, 27.83], [-8.76, 0.89, 26.52], [-2.01, -4.45, 25.38], [-3.67, -5.07, 39.41], [-5.27, -5.74, 37.15], [-5.01, -4.02, 35.98], [-3.66, -5.08, 34.82], [-5.27, -5.74, 32.55], [-3.66, -5.08, 30.26], [-5.01, -4.02, 29.15], [-5.26, -5.73, 27.81], [-3.65, -5.08, 26.48], [-4.99, -3.97, 25.35], [-4.75, -2.29, 39.41], [-6.36, -2.96, 37.15], [-6.1, -1.24, 35.98], [-4.75, -2.3, 34.82], [-6.35, -2.97, 32.55], [-4.75, -2.3, 30.26], [-6.1, -1.25, 29.16], [-6.37, -2.98, 27.83], [-4.78, -2.31, 26.55], [-6.1, -1.23, 25.47], [-5.84, 0.49, 39.41], [-7.44, -0.18, 37.15], [-7.18, 1.54, 35.98], [-5.83, 0.48, 34.82], [-7.44, -0.19, 32.55], [-5.83, 0.47, 30.26], [-7.19, 1.53, 29.16], [-7.45, -0.18, 27.84], [-5.84, 0.49, 26.56], [-7.16, 1.59, 25.4], [-1.8, -2.69, 39.41], [-3.4, -3.36, 37.15], [-3.14, -1.64, 35.98], [-1.79, -2.7, 34.82], [-3.4, -3.36, 32.55], [-1.79, -2.7, 30.26], [-3.15, -1.65, 29.16], [-3.4, -3.38, 27.84], [-1.77, -2.7, 26.55], [-3.13, -1.61, 25.57]], "relaxed_positions_A": [[-8.43, 3.83, 6.67], [-4.73, -6.71, 7.66], [-2.02, -3.35, 7.72], [-2.53, -5.47, 7.34], [-3.46, -2.31, 9.06], [-6.01, -3.07, 8.97], [-3.26, -0.05, 9.2], [-7.68, 0.72, 9.45], [-2.83, -5.72, 11.05], [-2.48, -3.21, 11.25], [-4.98, -6.35, 11.24], [-8.19, 4.1, 11.37], [-7.43, 0.93, 13.07], [-3.27, 0.0, 13.25], [-7.31, 3.17, 13.25], [-3.61, -2.52, 13.43], [-8.43, 3.83, 15.09], [-4.99, -6.35, 15.27], [-2.49, -3.17, 15.27], [-2.62, -5.41, 15.44], [-3.39, -2.24, 17.11], [-5.76, -3.17, 17.28], [-3.27, 0.0, 17.28], [-7.65, 0.65, 17.46], [-2.86, -5.66, 19.08], [-2.35, -3.19, 19.18], [-4.99, -6.33, 19.29], [-8.16, 4.11, 19.65], [-7.3, 0.83, 21.14], [-9.71, 0.12, 21.15], [-5.6, -3.11, 21.4], [-3.5, -2.37, 21.29], [-8.28, 2.79, 23.55], [-5.21, -5.9, 23.27], [-2.69, -3.01, 23.25], [-2.2, -6.21, 23.64], [-5.33, -8.87, 6.67], [-6.28, -0.36, 7.66], [-7.0, -9.7, 7.72], [-4.08, 0.88, 7.34], [-8.45, -8.65, 9.06], [-7.55, 3.28, 8.97], [-8.24, -6.4, 9.2], [-1.15, 0.72, 9.45], [-4.38, 0.62, 11.05], [-4.03, 3.14, 11.25], [-6.53, 0.0, 11.24], [-5.1, -8.6, 11.37], [-4.34, -11.76, 13.07], [-8.25, -6.35, 13.25], [-4.21, -9.52, 13.25], [-5.16, 3.83, 13.43], [-5.33, -8.87, 15.09], [-6.53, 0.0, 15.27], [-4.04, 3.17, 15.27], [-4.17, 0.93, 15.44], [-8.38, -8.59, 17.11], [-7.31, 3.17, 17.28], [-8.25, -6.35, 17.28], [-1.12, 0.65, 17.46], [-4.27, 0.64, 19.18], [-4.18, 3.18, 19.41], [-6.42, 0.02, 19.25], [-5.19, -8.54, 19.57], [-4.35, -11.6, 21.11], [-3.35, 0.53, 22.02], [-7.24, 3.06, 21.45], [-5.2, 3.93, 21.64], [-4.37, -8.76, 23.54], [-5.81, 0.37, 23.22], [-4.25, 2.6, 23.26], [-1.73, -0.86, 23.74], [-6.88, -2.52, 6.67], [-7.83, 5.99, 7.66], [-8.55, -3.35, 7.72], [-9.06, -5.47, 7.34], [-10.0, -2.31, 9.06], [-4.46, -9.42, 8.97], [-9.79, -0.05, 9.2], [-6.13, -5.62, 9.45], [-9.36, -5.72, 11.05], [-9.01, -3.21, 11.25], [-11.51, -6.35, 11.24], [-6.65, -2.25, 11.37], [-5.89, -5.41, 13.07], [-9.8, 0.0, 13.25], [-5.76, -3.17, 13.25], [-10.15, -2.52, 13.43], [-6.88, -2.52, 15.09], [0.0, 0.0, 15.27], [-9.03, -3.17, 15.27], [-9.15, -5.41, 15.44], [-9.93, -2.24, 17.11], [-4.21, -9.52, 17.28], [-1.72, -6.35, 17.28], [-6.11, -5.69, 17.46], [-9.4, -5.72, 19.1], [-8.67, -3.32, 18.97], [-0.04, 0.02, 19.34], [-6.54, -2.2, 19.55], [-5.95, -5.3, 21.01], [-8.42, -6.21, 21.31], [-4.0, -9.38, 21.28], [-9.91, -2.53, 21.13], [-6.33, -2.75, 23.57], [-11.06, -5.26, 23.24], [-9.72, -2.38, 23.33], [-8.32, -5.64, 23.72], [-6.93, 3.26, 39.42], [-8.53, 2.6, 37.16], [-8.27, 4.31, 35.99], [-6.92, 3.25, 34.83], [-8.53, 2.59, 32.56], [-6.92, 3.25, 30.27], [-8.27, 4.31, 29.17], [-8.53, 2.59, 27.86], [-6.92, 3.26, 26.55], [-8.29, 4.35, 25.46], [-8.01, 6.04, 39.42], [-1.54, -0.97, 37.16], [-1.27, 0.74, 35.99], [-8.01, 6.03, 34.83], [-1.53, -0.98, 32.56], [-8.01, 6.03, 30.27], [-1.28, 0.74, 29.18], [-1.53, -0.98, 27.89], [-8.03, 6.04, 26.6], [-1.28, 0.71, 25.51], [-2.89, 0.09, 39.42], [-4.49, -0.58, 37.16], [-4.23, 1.14, 35.99], [-2.88, 0.08, 34.83], [-4.48, -0.58, 32.56], [-2.88, 0.08, 30.27], [-4.24, 1.14, 29.18], [-4.5, -0.58, 27.88], [-2.9, 0.09, 26.6], [-4.27, 1.16, 25.5], [-3.97, 2.87, 39.42], [-5.58, 2.2, 37.16], [-5.31, 3.92, 35.99], [-3.96, 2.86, 34.83], [-5.57, 2.19, 32.56], [-3.96, 2.86, 30.27], [-5.32, 3.92, 29.17], [-5.59, 2.2, 27.88], [-3.99, 2.86, 26.61], [-5.3, 3.93, 25.52], [-8.49, -7.05, 39.42], [-6.66, 4.98, 37.16], [-9.84, -6.0, 35.99], [-8.49, -7.06, 34.83], [-6.66, 4.97, 32.56], [-8.49, -7.06, 30.27], [-9.84, -6.0, 29.17], [-6.67, 4.98, 27.88], [-8.48, -7.05, 26.61], [-9.83, -5.98, 25.54], [-9.58, -4.28, 39.42], [-3.1, -11.29, 37.16], [-2.84, -9.57, 35.99], [-9.57, -4.28, 34.83], [-3.1, -11.3, 32.56], [-9.57, -4.29, 30.27], [-2.84, -9.57, 29.17], [-3.11, -11.29, 27.89], [-9.57, -4.28, 26.57], [-2.9, -9.62, 25.5], [-2.58, -7.85, 39.42], [-4.19, -8.51, 37.16], [-3.92, -6.8, 35.99], [-2.58, -7.86, 34.83], [-4.18, -8.52, 32.56], [-2.58, -7.86, 30.27], [-3.93, -6.8, 29.16], [-4.19, -8.51, 27.87], [-2.58, -7.87, 26.55], [-3.92, -6.81, 25.43], [-4.45, -10.23, 39.42], [-2.62, 1.8, 37.16], [-5.79, -9.18, 35.99], [-4.45, -10.24, 34.83], [-2.62, 1.8, 32.56], [-4.45, -10.24, 30.27], [-5.8, -9.17, 29.17], [-2.63, 1.8, 27.88], [-4.48, -10.23, 26.58], [-5.84, -9.19, 25.47], [-5.54, -7.45, 39.42], [-7.14, -8.12, 37.16], [-6.88, -6.4, 35.99], [-5.53, -7.46, 34.83], [-7.14, -8.12, 32.56], [-5.53, -7.46, 30.27], [-6.88, -6.4, 29.17], [-7.13, -8.11, 27.88], [-5.53, -7.48, 26.55], [-6.89, -6.39, 25.48], [-6.63, -4.67, 39.42], [-8.23, -5.34, 37.16], [-7.97, -3.62, 35.99], [-6.62, -4.68, 34.83], [-8.22, -5.35, 32.56], [-6.62, -4.68, 30.27], [-7.97, -3.62, 29.16], [-8.22, -5.33, 27.87], [-6.62, -4.67, 26.52], [-7.98, -3.63, 25.38], [-7.71, -1.89, 39.42], [-9.32, -2.56, 37.16], [-9.05, -0.84, 35.99], [-7.7, -1.9, 34.83], [-9.31, -2.57, 32.56], [-7.7, -1.91, 30.27], [-9.06, -0.85, 29.17], [-9.31, -2.57, 27.86], [-7.7, -1.92, 26.54], [-9.06, -0.84, 25.5], [-8.8, 0.88, 39.42], [-2.32, -6.13, 37.16], [-2.06, -4.41, 35.99], [-8.79, 0.87, 34.83], [-2.31, -6.14, 32.56], [-8.79, 0.87, 30.27], [-2.06, -4.42, 29.16], [-2.32, -6.14, 27.86], [-8.78, 0.88, 26.57], [-2.04, -4.47, 25.44], [-3.67, -5.07, 39.42], [-5.27, -5.74, 37.16], [-5.01, -4.02, 35.99], [-3.66, -5.08, 34.83], [-5.27, -5.74, 32.56], [-3.66, -5.08, 30.27], [-5.01, -4.02, 29.16], [-5.26, -5.74, 27.84], [-3.66, -5.08, 26.53], [-5.02, -4.0, 25.42], [-4.76, -2.29, 39.42], [-6.36, -2.96, 37.16], [-6.1, -1.24, 35.99], [-4.75, -2.3, 34.83], [-6.35, -2.97, 32.56], [-4.75, -2.3, 30.27], [-6.1, -1.25, 29.17], [-6.37, -2.97, 27.85], [-4.77, -2.31, 26.55], [-6.11, -1.22, 25.48], [-5.84, 0.49, 39.42], [-7.45, -0.18, 37.16], [-7.18, 1.54, 35.99], [-5.83, 0.48, 34.83], [-7.44, -0.19, 32.56], [-5.83, 0.48, 30.27], [-7.19, 1.53, 29.17], [-7.45, -0.19, 27.87], [-5.84, 0.49, 26.59], [-7.17, 1.56, 25.47], [-1.8, -2.69, 39.42], [-3.4, -3.35, 37.16], [-3.14, -1.64, 35.99], [-1.79, -2.7, 34.83], [-3.4, -3.36, 32.56], [-1.79, -2.7, 30.27], [-3.15, -1.65, 29.17], [-3.41, -3.37, 27.86], [-1.78, -2.69, 26.55], [-3.14, -1.61, 25.55]], "largest_force_eV_per_A": 0.054}, "notes_on_the_results": {"warnings": ["The joined cell has rearranged, moving an atom of S in AgAlS₂ by 3.0 Å, and another search could end elsewhere.", "The crystals have begun to react or mix, and the values include that. These atoms have lost at least half of their shortest bonds to their own crystal, and are bonded to the other: 1 Al of AgAlS₂ (from S to Ti) and 1 S of AgAlS₂ (from Ag to Ti)."]}, "run_times": ["structure search with the learned potential PET-MAD and D3 (268 atoms): 533 s on 16 vCPUs (AMD EPYC).", "r²SCAN+rVV10 potentials and edges of a bulk crystal in our DFT code (8 atoms): 5 s on 16 vCPUs (AMD EPYC).", "HSE06 band edges of a bulk crystal in our DFT code (8 atoms): 9 s on 16 vCPUs (AMD EPYC).", "r²SCAN+rVV10 relaxation of a slab in our DFT code, 3 runs (108 to 268 atoms): 106 to 882 s each on 16 vCPUs (AMD EPYC, Intel Xeon).", "r²SCAN+rVV10 single point of a slab in our DFT code (268 atoms): 674 s on 60 vCPUs (AMD EPYC).", "r²SCAN+rVV10 single point of a slab in our DFT code, 2 runs (108 to 160 atoms): 380 to 470 s each on 16 vCPUs (Intel Xeon)."]}